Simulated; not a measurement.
{"material": "Fm-3m HfO₂(111) on R-3m GeSb₂Te₄(0001)", "family": "junctions of semiconductors and insulators", "design": {"substrate": "GeSb2Te4", "film": "HfO2 Fm-3m", "fit": 1}, "method": "One abrupt interface between two stoichiometric slabs in vacuum, at 0 K, with the film strained to the substrate. Indices are on the axes of each space group's standard setting. Each crystal was relaxed beforehand in r²SCAN+rVV10 in VASP. The learned potential PET-MAD ranked its faces and endings, and with D3 chose the arrangement, and but for magnetic metals and some other magnets set the film's thinning and inner displacements and each slab's far face, which DFT holds as they are. r²SCAN+rVV10 in our DFT code (PAW, 480 eV, dipole correction) relaxed up to 6 Å on each side of the interface, and the same atoms of each slab alone, for up to three pairs of endings. The values are those of the pair with the highest work of separation less the cost of its two cuts, which is the potential's less what the bare slabs gain in DFT. Band edges are those of the unstrained bulk crystals in HSE06, plus any spin–orbit shift, lined up by the atoms' potentials in each slab's middle, and followed to the interface along any field there. The spin–orbit shifts of GeSb₂Te₄ are HSE06's own, on that build. They're how far the whole zone's edges move, against the mean potential, when the coupling is turned on. The spin–orbit shifts of HfO₂ are from r²SCAN in VASP.", "check_against_measurements": {"summary": "The valence offsets were compared with published measurements on 103 pairs, whatever face was measured, and the conduction offsets on 40, many of them derived from measured gaps. They were 0.91 and 0.93 eV off (root mean square). Half of the valence offsets were within 0.38 eV, but 19 missed by over 1 eV, and the worst by 3.9 eV. Sorted afterwards, those with a face that is said to be made neutral by a partly filled plane, or with a warning of a field, did no better than predicting no change, and those with a gap of over 6 eV were about 1.2 eV off. The work and the dipole are unchecked. About a fifth of the library was added after this comparison: most of its magnets, ordered alloys and semimetals, every crystal of over 24 atoms, and those with Pr, Nd or a noble gas.", "properties": {"valence offset": {"bar": "missed, with a mean error in a change of 0.92 eV, against a bar of 0.35 and 1.76 for predicting no change", "least_change_taken_as_resolved": "0.95 eV"}, "conduction offset": {"bar": "missed, with a mean error in a change of 0.70 eV, against a bar of 0.35 and 1.42 for predicting no change", "least_change_taken_as_resolved": "0.95 eV"}}}, "known_limit": "Our DFT code often warns that a k-mesh, which is shifted off Γ, lacks the crystal's symmetry. For 107 bulk crystals with that warning, the HSE06 gaps were within 0.1 eV of VASP's. Its effect on the slabs is untested.", "warnings": ["GeSb₂Te₄ is a small ordered cell, which stands for a crystal whose mixed atoms are usually disordered. Its gap and band edges may differ from a random one's by a few tenths of an eV.", "Nothing tests how far the two crystals would react in time, or whether this interface could be grown. Other faces, endings or oxygen contents can give very different values."], "caution": "Some of these results are doubtful; see the notes after them.", "substrate": {"formula": "GeSb2Te4", "space_group": "R-3m", "lattice_lengths_A": [4.26, 4.26, 41.25], "face": "(0001)", "cells_in_the_ending": 1, "outer_planes_before_relaxing": "Te, Sb at 1.7 Å", "on_the_relaxed_bare_face": "each element's outermost atom lies at a depth of 0.0 Å for Te, 1.7 Å for Sb and 5.4 Å for Ge", "hse06_gap_eV": 0.12, "r2scan_rvv10_gap_without_spin_orbit_coupling_eV": 0.31, "spin_orbit_coupling_included": true, "bare_ionisation_energy_eV": 4.57, "bare_electron_affinity_eV": 4.44}, "film": {"formula": "HfO2", "space_group": "Fm-3m", "lattice_lengths_A": [5.038, 5.038, 5.038], "face": "(111)", "cells_in_the_ending": 1, "outer_planes_before_relaxing": "O, Hf at 0.7 Å, O at 1.5 Å, O at 2.9 Å", "on_the_relaxed_bare_face": "each element's outermost atom lies at a depth of 0.0 Å for O and 0.9 Å for Hf", "note": "The lattice lengths are the unstrained crystal's, and the bare levels the strained film's.", "hse06_gap_eV": 5.43, "r2scan_rvv10_gap_without_spin_orbit_coupling_eV": 4.29, "spin_orbit_coupling_included": true, "bare_ionisation_energy_eV": 7.7, "bare_electron_affinity_eV": 2.27}, "fit": "4 cells of HfO₂(111) on 3 of GeSb₂Te₄(0001), with [1-10] along [10-10], in 47.1 Å² and 126 atoms; the film is strained by +3.6% and +3.6% in the plane and −3.8% along its normal", "values": {"valence_offset_eV": -2.82, "conduction_offset_eV": 2.49, "work_of_separation_J_per_m2": 0.41, "shortest_distance_across_A": 2.89, "interface_dipole_eV": 0.31, "alignment": "straddling (type I), with the lower conduction edge in GeSb₂Te₄ and the higher valence edge in GeSb₂Te₄"}, "standard_errors": {}, "definitions": {"valence_offset_eV": "The film's valence edge less the substrate's.", "conduction_offset_eV": "The film's conduction edge less the substrate's.", "work_of_separation_J_per_m2": "The energy to part the interface into two relaxed slabs, with the film still strained.", "shortest_distance_across_A": "The shortest distance between an atom of the substrate and one of the film.", "interface_dipole_eV": "How far joining raises the film's levels against the substrate's, from where a common vacuum level puts them."}, "search": ["the learned potential PET-MAD, with D3's dispersion, relaxed 32 placings, and has a work of separation of 0.40 J/m² for this one", "GeSb₂Te₄ ends, before relaxing and in one cell of its face, in Te, Sb at 1.7 Å", "HfO₂ ends, before relaxing and in one cell of its face, in O, Hf at 0.7 Å, O at 1.5 Å, O at 2.9 Å"], "other_endings": [], "bonding": "shortest distance across 2.89 Å (O–Te, the film's atom first); contacts within 1.17 times their covalent radii and 0.7 Å of both atoms' shortest: Hf–Te 6.4 per nm² at 3.34–3.61 Å", "structure": {"cell_A": [[0.0, 7.378, 0.0], [-6.39, -3.689, 0.0], [0.0, 0.0, 60.48]], "symbols": "Te Sb Te Ge Te Sb Te Te Sb Te Ge Te Sb Te Te Sb Te Ge Te Sb Te Te Sb Te Ge Te Sb Te Te Sb Te Ge Te Sb Te Te Sb Te Ge Te Sb Te O Hf O O Hf O O Hf O O Hf O O Hf O O Hf O O Hf O O Hf O O Hf O O Hf O O Hf O O Hf O O Hf O O Hf O O Hf O O Hf O O Hf O O Hf O O Hf O O Hf O O Hf O O Hf O O Hf O O Hf O O Hf O O Hf O O Hf O O Hf O", "substrate_atoms": 42, "positions_from_the_learned_potential_A": [[-4.26, 2.46, 7.59], [-2.12, 1.23, 9.29], [-4.26, 0.0, 11.3], [-4.26, 2.46, 12.96], [-2.13, 1.23, 14.65], [-2.13, 3.69, 16.65], [-4.26, 2.46, 18.35], [-2.13, 1.23, 21.31], [-4.26, 0.0, 23.01], [-4.26, 2.46, 25.02], [-2.13, 1.23, 26.71], [-2.07, 3.7, 28.37], [-4.21, 2.49, 30.4], [-2.25, 1.23, 32.11], [-6.39, -1.23, 7.59], [-4.25, 4.92, 9.29], [-6.39, -3.69, 11.3], [-6.39, -1.23, 12.96], [-4.26, 4.92, 14.65], [-4.26, -0.0, 16.65], [-6.39, -1.23, 18.35], [-4.26, -2.46, 21.31], [-6.39, -3.69, 23.01], [-6.39, -1.23, 25.02], [-4.26, -2.46, 26.71], [-4.32, -0.04, 28.34], [-6.38, -1.25, 30.36], [-4.18, 4.83, 32.1], [-2.13, 6.15, 7.59], [-6.38, 1.23, 9.29], [-2.13, 3.69, 11.3], [-2.13, 6.15, 12.96], [-0.0, 4.92, 14.65], [-0.0, 7.38, 16.65], [-2.13, 6.15, 18.35], [-0.0, 4.92, 21.31], [-2.13, 3.69, 23.01], [-2.13, -1.23, 25.02], [-0.0, 4.92, 26.71], [-0.02, 0.03, 28.34], [-2.15, -1.22, 30.38], [-6.37, 1.33, 31.96], [-5.39, 4.26, 52.89], [-0.07, 6.09, 52.17], [-4.32, 2.41, 51.49], [-0.07, 6.1, 50.09], [-4.33, 2.41, 49.4], [-5.39, 4.25, 48.73], [-4.33, 2.41, 47.25], [-5.39, 4.26, 46.58], [-0.07, 6.1, 45.92], [-5.39, 4.25, 44.45], [-0.06, 6.1, 43.78], [-4.32, 2.41, 43.12], [-0.07, 6.1, 41.65], [-4.32, 2.41, 40.98], [-5.39, 4.25, 40.32], [-4.47, 2.41, 38.74], [-5.5, -3.13, 38.16], [-0.29, 6.49, 37.12], [-4.96, -2.56, 36.22], [-0.23, 6.03, 35.19], [-4.52, 2.49, 34.78], [-5.39, 0.57, 52.89], [-0.07, 2.4, 52.17], [-4.32, -1.28, 51.49], [-0.07, 2.41, 50.09], [-4.33, -1.28, 49.4], [-5.39, 0.56, 48.73], [-4.33, -1.28, 47.25], [-5.39, 0.57, 46.58], [-0.07, 2.41, 45.92], [-5.39, 0.56, 44.45], [-0.06, 2.41, 43.78], [-4.32, -1.28, 43.12], [-0.07, 2.41, 41.65], [-4.32, -1.28, 40.98], [-5.39, 0.56, 40.32], [-4.34, -1.36, 38.8], [-5.38, 0.41, 38.27], [-0.26, 2.41, 37.55], [-5.5, 0.63, 36.25], [-0.04, 2.35, 35.35], [-4.85, -0.65, 34.23], [-2.19, 6.1, 52.89], [-3.26, 4.25, 52.17], [-1.13, 4.25, 51.49], [-3.26, 4.25, 50.09], [-1.14, 4.26, 49.4], [-2.19, 6.1, 48.73], [-1.13, 4.25, 47.25], [-2.19, 6.1, 46.58], [-3.26, 4.25, 45.92], [-2.2, 6.1, 44.45], [-3.26, 4.26, 43.78], [-1.13, 4.25, 43.12], [-3.26, 4.25, 41.65], [-1.13, 4.26, 40.98], [-2.19, 6.1, 40.32], [-0.92, 4.55, 38.87], [-2.15, 6.07, 38.13], [-2.91, 4.11, 37.49], [-2.5, -1.23, 35.77], [-3.16, 4.03, 35.47], [-1.2, 4.19, 34.71], [-2.19, 2.41, 52.89], [-3.26, 0.56, 52.17], [-1.13, 0.56, 51.49], [-3.26, 0.56, 50.09], [-1.14, 0.57, 49.4], [-2.19, 2.41, 48.73], [-1.13, 0.56, 47.25], [-2.19, 2.41, 46.58], [-3.26, 0.56, 45.92], [-2.2, 2.41, 44.45], [-3.26, 0.57, 43.78], [-1.13, 0.56, 43.12], [-3.26, 0.56, 41.65], [-1.13, 0.57, 40.98], [-2.19, 2.41, 40.32], [-1.13, 0.51, 38.9], [-2.27, 2.22, 38.13], [-3.27, 0.51, 37.53], [-2.25, 2.16, 35.91], [-3.67, 0.54, 35.38], [-0.54, 0.53, 34.52]], "relaxed_positions_A": [[-4.26, 2.46, 7.59], [-2.12, 1.23, 9.29], [-4.26, 0.0, 11.3], [-4.26, 2.46, 12.96], [-2.13, 1.23, 14.65], [-2.13, 3.69, 16.65], [-4.26, 2.46, 18.35], [-2.13, 1.23, 21.31], [-4.26, 0.0, 23.01], [-4.26, 2.46, 25.02], [-2.13, 1.23, 26.71], [-2.07, 3.7, 28.39], [-4.21, 2.5, 30.44], [-2.24, 1.23, 32.14], [-6.39, -1.23, 7.59], [-4.25, 4.92, 9.29], [-6.39, -3.69, 11.3], [-6.39, -1.23, 12.96], [-4.26, 4.92, 14.65], [-4.26, 0.0, 16.65], [-6.39, -1.23, 18.35], [-4.26, -2.46, 21.31], [-6.39, -3.69, 23.01], [-6.39, -1.23, 25.02], [-4.26, -2.46, 26.71], [-4.31, -0.04, 28.37], [-6.37, -1.24, 30.31], [-4.19, 4.84, 32.14], [-2.13, 6.15, 7.59], [-6.38, 1.23, 9.29], [-2.13, 3.69, 11.3], [-2.13, 6.15, 12.96], [0.0, 4.92, 14.65], [0.0, 7.38, 16.65], [-2.13, 6.15, 18.35], [0.0, 4.92, 21.31], [-2.13, 3.69, 23.01], [-2.13, -1.23, 25.02], [0.0, 4.92, 26.71], [-0.03, 0.04, 28.38], [-2.13, -1.22, 30.44], [-6.35, 1.31, 32.02], [-5.39, 4.25, 52.89], [-0.07, 6.08, 52.17], [-4.32, 2.4, 51.49], [-0.06, 6.09, 50.09], [-4.33, 2.4, 49.4], [-5.39, 4.25, 48.73], [-4.32, 2.4, 47.25], [-5.39, 4.25, 46.58], [-0.06, 6.09, 45.92], [-5.39, 4.25, 44.45], [-0.06, 6.09, 43.79], [-4.32, 2.4, 43.12], [-0.06, 6.09, 41.65], [-4.32, 2.4, 40.99], [-5.39, 4.25, 40.32], [-4.47, 2.4, 38.76], [-5.49, -3.14, 38.16], [-0.27, 6.47, 37.14], [-4.95, -2.55, 36.24], [-0.22, 6.03, 35.19], [-4.52, 2.49, 34.81], [-5.39, 0.56, 52.89], [-0.07, 2.4, 52.17], [-4.32, -1.29, 51.49], [-0.06, 2.4, 50.09], [-4.33, -1.29, 49.4], [-5.39, 0.56, 48.73], [-4.32, -1.29, 47.25], [-5.39, 0.56, 46.58], [-0.06, 2.4, 45.92], [-5.39, 0.56, 44.45], [-0.06, 2.4, 43.79], [-4.32, -1.29, 43.12], [-0.06, 2.4, 41.65], [-4.32, -1.29, 40.99], [-5.39, 0.56, 40.32], [-4.34, -1.36, 38.81], [-5.38, 0.4, 38.27], [-0.25, 2.41, 37.56], [-5.49, 0.62, 36.26], [-0.04, 2.35, 35.35], [-4.84, -0.65, 34.24], [-2.19, 6.09, 52.89], [-3.26, 4.24, 52.17], [-1.13, 4.25, 51.49], [-3.26, 4.25, 50.09], [-1.14, 4.25, 49.4], [-2.19, 6.09, 48.73], [-1.13, 4.25, 47.25], [-2.19, 6.09, 46.58], [-3.26, 4.25, 45.92], [-2.19, 6.09, 44.45], [-3.26, 4.25, 43.79], [-1.13, 4.25, 43.12], [-3.26, 4.25, 41.65], [-1.13, 4.25, 40.99], [-2.19, 6.09, 40.32], [-0.92, 4.54, 38.88], [-2.15, 6.05, 38.1], [-2.92, 4.11, 37.51], [-2.5, -1.25, 35.8], [-3.16, 4.03, 35.47], [-1.19, 4.18, 34.75], [-2.19, 2.4, 52.89], [-3.26, 0.55, 52.17], [-1.13, 0.56, 51.49], [-3.26, 0.56, 50.09], [-1.14, 0.56, 49.4], [-2.19, 2.4, 48.73], [-1.13, 0.56, 47.25], [-2.19, 2.4, 46.58], [-3.26, 0.56, 45.92], [-2.19, 2.4, 44.45], [-3.26, 0.56, 43.79], [-1.13, 0.56, 43.12], [-3.26, 0.56, 41.65], [-1.13, 0.56, 40.99], [-2.19, 2.4, 40.32], [-1.12, 0.5, 38.9], [-2.27, 2.21, 38.12], [-3.27, 0.5, 37.55], [-2.26, 2.16, 35.93], [-3.66, 0.54, 35.38], [-0.55, 0.53, 34.56]], "largest_force_eV_per_A": 0.016}, "notes_on_the_results": {"warnings": ["Spin–orbit coupling may close or invert GeSb₂Te₄'s gap, so its edges may be out by a few tenths of an eV.", "The comparison with measurements had no search of the whole zone, and took every spin–orbit shift from r²SCAN, so it doesn't test how the edges of GeSb₂Te₄ are found here."]}, "run_times": ["structure search with the learned potential PET-MAD and D3 (126 atoms): 606 s on 16 vCPUs (AMD EPYC).", "r²SCAN+rVV10 potentials and edges of a bulk crystal in our DFT code, 2 runs (3 to 7 atoms): 7 to 18 s each on 16 vCPUs (Intel Xeon).", "HSE06 band edges of a bulk crystal in our DFT code, 2 runs (3 to 7 atoms): 8 to 31 s each on 16 vCPUs (AMD EPYC, Intel Xeon).", "r²SCAN+rVV10 relaxation of a slab in our DFT code, 3 runs (42 to 126 atoms): 52 to 1,863 s each on 16 vCPUs (AMD EPYC, Intel Xeon).", "r²SCAN+rVV10 single point of a slab in our DFT code, 3 runs (42 to 126 atoms): 41 to 680 s each on 16 vCPUs (AMD EPYC, Intel Xeon).", "HSE06 band edges of GeSb₂Te₄, at listed points and over the zone, in our DFT code (7 atoms): 35 s on 16 vCPUs (Intel Xeon).", "HSE06 band edges of GeSb₂Te₄ over the zone, without and with spin–orbit coupling, each started from r²SCAN, in our DFT code (7 atoms): 131 s on 16 vCPUs (Intel Xeon).", "HSE06 band edges of HfO₂, at listed points and over the zone, in our DFT code (3 atoms): 7 s on 16 vCPUs (Intel Xeon)."]}